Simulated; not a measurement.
{"material": "Pnma ZrGe(010) on R-3 MgPdF₆(01-12)", "family": "metals on semiconductors and insulators", "design": {"substrate": "MgPdF6", "film": "ZrGe", "fit": 1}, "method": "One abrupt interface between two stoichiometric slabs in vacuum, at 0 K, with the film strained to the substrate. Indices are on the axes of each space group's standard setting. Each crystal was relaxed beforehand in r²SCAN+rVV10 in VASP. The learned potential PET-MAD ranked its faces and endings, and with D3 chose the arrangement, and but for magnetic metals and some other magnets set the film's thinning and inner displacements and each slab's far face, which DFT holds as they are. r²SCAN+rVV10 in our DFT code (PAW, 480 eV, dipole correction) relaxed up to 6 Å on each side of the interface, and the same atoms of each slab alone, for up to three pairs of endings. The values are those of the pair with the highest work of separation less the cost of its two cuts, which is the potential's less what the bare slabs gain in DFT. Band edges are those of the unstrained bulk crystals in HSE06, plus any spin–orbit shift from r²SCAN in VASP, lined up by the atoms' potentials in each slab's middle, and followed to the interface along any field there.", "check_against_measurements": {"summary": "The barriers were compared with published measurements on 249 pairs, whatever face was measured and with a pair's two barriers related by its measured gap, and were 0.45 eV off for electrons and 0.53 for holes (root mean square), with the largest misses on wide gaps. Their differences between two substrates under one metal beat predicting none, though for electrons only narrowly without the gaps of over 5 eV, but those between two metals on one substrate didn't: they were 0.44 eV off against 0.38, though 70% of those measured at 0.2 eV or more had the right sign. The works were compared with those of 62 pairs, mostly from liquid drops on ceramics or glass and then raised by 28% (the median by which the solid metals' calculated surface energies exceed their liquids' measured surface tensions), and were 0.76 J/m² too high on average, most of all on nitrides, SiC and diamond, and their differences were worse than predicting none (1.04 against 0.54 J/m²). The dipole is unchecked. Where two metals' barriers were calculated to differ by 0.65 eV or more, the measured difference was typically a third of that, so a ranking of metals is the calculation's, and may not hold in real contacts. The 25 electron barriers that were calculated at 0.6 eV or less, with 1.5 eV or more for holes, were 0.5 eV too low on average. About a fifth of the library was added after this comparison: most of its magnets, ordered alloys and semimetals, every crystal of over 24 atoms, and those with Pr, Nd or a noble gas. Eleven electron barriers with those metals, seven of them Cr's, were then 0.77 eV off, or 0.43 without Cr on BN, which was 2.2 eV too low. Three more were stopped unfinished.", "properties": {"electron barrier": {"bar": "missed, with an error in a change of substrate of 0.63 eV, against a bar of 0.40 and 1.31 for predicting no change", "least_change_taken_as_resolved": "0.65 eV"}, "hole barrier": {"bar": "missed, with an error in a change of substrate of 0.80 eV, against a bar of 0.40 and 1.71 for predicting no change", "least_change_taken_as_resolved": "0.8 eV"}}, "failed": {"a barrier's change between two metals on one substrate": "an error of 0.44 eV, against a bar of 0.40 and 0.38 for predicting no change", "work of separation": "an error in a change of 1.04 J/m², against a bar of 0.45 and 0.54 for predicting no change"}}, "known_limit": "Against measurements of liquid metals on crystals with a gap, this method's works of separation did worse than predicting no change. They are those of ideal, clean faces, and can be many times the measured ones, above all on diamond, SiC and nitrides. Our DFT code often warns that a k-mesh, which is shifted off Γ, lacks the crystal's symmetry. For 107 bulk crystals with that warning, the HSE06 gaps were within 0.1 eV of VASP's. Its effect on the slabs is untested.", "warnings": ["Nothing tests how far the two crystals would react in time, or whether this interface could be grown. Other faces, endings or oxygen contents can give very different values."], "caution": "Some of these results are doubtful; see the notes after them.", "substrate": {"formula": "MgPdF6", "space_group": "R-3", "lattice_lengths_A": [4.859, 4.859, 13.521], "face": "(01-12)", "cells_in_the_ending": 1, "outer_planes_before_relaxing": "F, F₂ at 1.2 Å, MgPd at 1.8 Å, F₂ at 2.3 Å (the cut goes through a plane of F₂, and leaves it partly filled, with F)", "on_the_relaxed_bare_face": "each element's outermost atom lies at a depth of 0.0 Å for F, 1.7 Å for Pd and 1.9 Å for Mg", "hse06_gap_eV": 4.24, "r2scan_rvv10_gap_without_spin_orbit_coupling_eV": 2.47, "spin_orbit_coupling_included": true, "bare_ionisation_energy_eV": 11.01, "bare_electron_affinity_eV": 6.78}, "film": {"formula": "ZrGe", "space_group": "Pnma", "lattice_lengths_A": [7.081, 3.903, 5.399], "face": "(010)", "cells_in_the_ending": 1, "outer_planes_before_relaxing": "Zr₂Ge₂, Zr₂Ge₂ at 2.0 Å", "on_the_relaxed_bare_face": "each element's outermost atom lies at a depth of 0.0 Å for Ge and 0.3 Å for Zr", "note": "The lattice lengths are the unstrained crystal's, and the bare levels the strained film's.", "bare_work_function_eV": 3.57}, "fit": "2 cells of ZrGe(010) on 3 of MgPdF₆(01-12), with [001] along [01-1-1], in 77.4 Å² and 192 atoms; the film is strained by +2.9% and −1.7% in the plane and −0.7% along its normal", "values": {"electron_barrier_eV": 1.16, "hole_barrier_eV": 3.08, "work_of_separation_J_per_m2": 6.03, "shortest_distance_across_A": 1.91, "interface_dipole_eV": -4.36}, "standard_errors": {}, "definitions": {"electron_barrier_eV": "The substrate's conduction edge less the Fermi level.", "hole_barrier_eV": "The Fermi level less the substrate's valence edge.", "work_of_separation_J_per_m2": "The energy to part the interface into two relaxed slabs, with the film still strained.", "shortest_distance_across_A": "The shortest distance between an atom of the substrate and one of the film.", "interface_dipole_eV": "How far joining raises the film's levels against the substrate's, from where a common vacuum level puts them."}, "search": ["the learned potential PET-MAD, with D3's dispersion, relaxed 64 placings of 2 pairs of endings, and has a work of separation of 4.86 J/m² for this one", "MgPdF₆ ends, before relaxing and in one cell of its face, in F, F₂ at 1.2 Å, MgPd at 1.8 Å, F₂ at 2.3 Å (the cut goes through a plane of F₂, and leaves it partly filled, with F)", "ZrGe ends, before relaxing and in one cell of its face, in Zr₂Ge₂, Zr₂Ge₂ at 2.0 Å"], "other_endings": [], "bonding": "shortest distance across 1.91 Å (Zr–F, the film's atom first); contacts within 1.17 times their covalent radii and 0.7 Å of both atoms' shortest: Zr–F 23.3 per nm² at 1.91–2.19 Å, Ge–Pd 1.3 per nm² at 2.39 Å, Zr–Pd 1.3 per nm² at 2.50 Å", "structure": {"cell_A": [[0.0, 5.309, 0.0], [-14.577, 0.0, 0.0], [0.0, 0.0, 48.0]], "symbols": "F F F Mg Pd F F F F F F Mg Pd F F F F F F Mg Pd F F F F F F Mg Pd F F F F F F Mg Pd F F F F F F Mg Pd F F F F F F Mg Pd F F F F F F Mg Pd F F F F F F Mg Pd F F F F F F Mg Pd F F F F F F Mg Pd F F F F F F Mg Pd F F F F F F Mg Pd F F F F F F Mg Pd F F F F F F Mg Pd F F F F F F Mg Pd F F F F F F Mg Pd F F F F F F Mg Pd F F F Zr Zr Ge Ge Zr Zr Ge Ge Zr Zr Ge Ge Zr Zr Ge Ge Zr Zr Ge Ge Zr Zr Ge Ge Zr Zr Ge Ge Zr Zr Ge Ge Zr Zr Ge Ge Zr Zr Ge Ge Zr Zr Ge Ge Zr Zr Ge Ge", "substrate_atoms": 144, "positions_from_the_learned_potential_A": [[-5.55, 2.33, 7.42], [-8.17, 3.16, 8.61], [-8.84, 0.51, 8.6], [-7.37, 4.76, 9.36], [-9.71, 2.14, 9.14], [-5.69, 3.79, 9.66], [-6.39, 1.12, 9.65], [-9.0, 1.93, 10.96], [-8.09, 4.59, 11.12], [-5.76, 0.05, 12.26], [-6.48, 2.74, 12.28], [-9.71, 1.72, 12.8], [-7.3, 4.38, 12.86], [-8.11, 0.71, 13.38], [-8.84, 3.4, 13.39], [-6.55, 4.15, 14.6], [-5.59, 1.51, 14.67], [-8.16, 2.26, 15.87], [-8.9, 4.95, 15.89], [-7.29, 3.95, 16.42], [-9.72, 1.29, 16.42], [-5.68, 2.94, 16.95], [-6.42, 0.32, 16.97], [-8.98, 1.07, 18.17], [-8.02, 3.74, 18.24], [-5.73, 4.49, 19.44], [-6.47, 1.87, 19.46], [-9.72, 0.86, 19.99], [-7.29, 3.52, 19.99], [-8.11, 5.16, 20.53], [-8.84, 2.54, 20.54], [-6.55, 3.29, 21.75], [-5.59, 0.65, 21.81], [-8.16, 1.4, 23.02], [-8.9, 4.09, 23.03], [-7.29, 3.06, 23.53], [-9.71, 0.43, 23.57], [-5.69, 2.11, 24.32], [-6.22, 4.57, 24.46], [-9.03, 5.3, 25.31], [-7.97, 2.86, 25.41], [-5.31, 2.16, 27.28], [-5.15, 4.78, 27.58], [-9.78, 3.34, 25.69], [-7.03, 1.55, 28.31], [-7.51, 4.03, 28.56], [-8.88, 0.79, 29.04], [-5.44, 4.77, 30.27], [-0.69, 2.33, 7.42], [-3.31, 3.16, 8.61], [-3.98, 0.51, 8.6], [-2.51, 4.76, 9.36], [-4.85, 2.14, 9.14], [-0.84, 3.79, 9.66], [-1.54, 1.12, 9.65], [-4.14, 1.93, 10.96], [-3.23, 4.59, 11.12], [-0.9, 0.05, 12.26], [-1.62, 2.74, 12.28], [-4.85, 1.72, 12.8], [-2.44, 4.38, 12.86], [-3.25, 0.71, 13.38], [-3.99, 3.4, 13.39], [-1.69, 4.15, 14.6], [-0.74, 1.51, 14.67], [-3.3, 2.26, 15.87], [-4.04, 4.95, 15.89], [-2.43, 3.95, 16.42], [-4.86, 1.29, 16.42], [-0.82, 2.94, 16.95], [-1.56, 0.32, 16.97], [-4.12, 1.07, 18.17], [-3.17, 3.74, 18.24], [-0.87, 4.49, 19.44], [-1.61, 1.87, 19.46], [-4.86, 0.86, 19.99], [-2.43, 3.52, 19.99], [-3.25, 5.16, 20.53], [-3.99, 2.54, 20.54], [-1.69, 3.29, 21.75], [-0.74, 0.65, 21.81], [-3.3, 1.4, 23.02], [-4.04, 4.09, 23.03], [-2.36, 3.12, 23.49], [-4.83, 0.43, 23.59], [-0.9, 2.04, 24.28], [-1.51, 4.67, 24.37], [-4.12, 0.06, 25.49], [-3.27, 2.82, 25.34], [-1.07, 2.09, 27.18], [-0.33, 4.08, 28.76], [-5.03, 3.36, 25.84], [-2.66, 1.13, 26.42], [-4.07, 1.65, 29.62], [-2.4, 4.5, 27.6], [-1.85, 0.74, 29.52], [-10.4, 2.33, 7.42], [-13.02, 3.16, 8.61], [-13.7, 0.51, 8.6], [-12.23, 4.76, 9.36], [-14.57, 2.14, 9.14], [-10.55, 3.79, 9.66], [-11.25, 1.12, 9.65], [-13.86, 1.93, 10.96], [-12.95, 4.59, 11.12], [-10.62, 0.05, 12.26], [-11.34, 2.74, 12.28], [-14.57, 1.72, 12.8], [-12.16, 4.38, 12.86], [-12.97, 0.71, 13.38], [-13.7, 3.4, 13.39], [-11.41, 4.15, 14.6], [-10.45, 1.51, 14.67], [-13.02, 2.26, 15.87], [-13.76, 4.95, 15.89], [-12.15, 3.95, 16.42], [-14.58, 1.29, 16.42], [-10.54, 2.94, 16.95], [-11.27, 0.32, 16.97], [-13.84, 1.07, 18.17], [-12.88, 3.74, 18.24], [-10.59, 4.49, 19.44], [-11.33, 1.87, 19.46], [-14.58, 0.86, 19.99], [-12.15, 3.52, 19.99], [-12.97, 5.16, 20.53], [-13.7, 2.54, 20.54], [-11.41, 3.29, 21.75], [-10.45, 0.65, 21.81], [-13.02, 1.4, 23.02], [-13.76, 4.09, 23.03], [-12.23, 3.06, 23.49], [-14.56, 0.41, 23.64], [-10.53, 2.14, 24.24], [-11.17, 4.62, 24.24], [-13.66, 5.12, 26.78], [-13.0, 2.85, 25.25], [-10.25, 1.83, 26.88], [-10.88, 4.41, 26.93], [-14.1, 3.24, 26.69], [-11.92, 0.77, 27.02], [-13.0, 2.24, 27.79], [-12.83, 5.27, 29.49], [-10.8, 2.31, 29.24], [-1.37, 2.39, 40.28], [-12.3, 3.9, 40.28], [-2.4, 5.05, 40.58], [-13.34, 1.24, 40.58], [-11.28, 1.13, 38.55], [-0.34, 5.16, 38.54], [-10.27, 3.67, 38.5], [-13.91, 2.62, 38.5], [-1.35, 2.51, 36.58], [-12.28, 3.78, 36.58], [-2.33, 5.29, 36.59], [-13.26, 1.0, 36.59], [-11.26, 1.14, 34.68], [-0.36, 5.14, 34.7], [-10.27, 3.68, 34.68], [-13.89, 2.63, 34.71], [-1.27, 2.46, 32.83], [-12.23, 3.67, 32.75], [-2.38, 5.28, 32.59], [-13.29, 0.88, 32.75], [-11.4, 1.07, 30.63], [-0.2, 5.13, 30.36], [-10.24, 3.8, 30.81], [-13.88, 2.44, 30.89], [-8.65, 2.39, 40.28], [-5.01, 3.9, 40.28], [-9.69, 5.05, 40.58], [-6.05, 1.24, 40.58], [-3.99, 1.13, 38.55], [-7.63, 5.16, 38.54], [-2.98, 3.67, 38.5], [-6.63, 2.62, 38.5], [-8.64, 2.51, 36.58], [-4.99, 3.78, 36.58], [-9.62, 5.29, 36.59], [-5.98, 1.0, 36.59], [-3.98, 1.13, 34.65], [-7.62, 5.15, 34.68], [-3.02, 3.68, 34.59], [-6.63, 2.62, 34.62], [-8.66, 2.59, 32.72], [-5.0, 3.78, 32.57], [-9.57, 0.04, 32.69], [-5.98, 1.07, 32.71], [-3.76, 5.22, 28.9], [-7.65, 5.02, 30.22], [-2.78, 3.43, 30.89], [-6.75, 2.28, 30.68]], "relaxed_positions_A": [[-5.55, 2.33, 7.42], [-8.17, 3.16, 8.61], [-8.84, 0.51, 8.6], [-7.37, 4.76, 9.36], [-9.71, 2.14, 9.14], [-5.69, 3.79, 9.66], [-6.39, 1.12, 9.65], [-9.0, 1.93, 10.96], [-8.09, 4.59, 11.12], [-5.76, 0.05, 12.26], [-6.48, 2.74, 12.28], [-9.71, 1.72, 12.8], [-7.3, 4.38, 12.86], [-8.11, 0.71, 13.38], [-8.84, 3.4, 13.39], [-6.55, 4.15, 14.6], [-5.59, 1.51, 14.67], [-8.16, 2.26, 15.87], [-8.9, 4.95, 15.89], [-7.29, 3.95, 16.42], [-9.72, 1.29, 16.42], [-5.68, 2.94, 16.95], [-6.42, 0.32, 16.97], [-8.98, 1.07, 18.17], [-8.02, 3.74, 18.24], [-5.73, 4.49, 19.44], [-6.47, 1.87, 19.46], [-9.72, 0.86, 19.99], [-7.29, 3.52, 19.99], [-8.11, 5.16, 20.53], [-8.84, 2.54, 20.54], [-6.55, 3.29, 21.75], [-5.59, 0.65, 21.81], [-8.16, 1.4, 23.02], [-8.9, 4.09, 23.03], [-7.33, 3.0, 23.52], [-9.85, 0.38, 23.6], [-5.67, 2.03, 24.31], [-6.18, 4.46, 24.55], [-9.26, 5.3, 25.4], [-8.01, 2.82, 25.36], [-5.85, 2.01, 27.2], [-4.56, 4.23, 27.66], [-9.75, 3.43, 25.55], [-6.8, 2.3, 29.07], [-7.15, 4.67, 28.14], [-9.27, -0.42, 29.81], [-5.2, 5.09, 30.05], [-0.69, 2.33, 7.42], [-3.31, 3.16, 8.61], [-3.98, 0.51, 8.6], [-2.51, 4.76, 9.36], [-4.85, 2.14, 9.14], [-0.84, 3.79, 9.66], [-1.54, 1.12, 9.65], [-4.14, 1.93, 10.96], [-3.23, 4.59, 11.12], [-0.9, 0.05, 12.26], [-1.62, 2.74, 12.28], [-4.85, 1.72, 12.8], [-2.44, 4.38, 12.86], [-3.25, 0.71, 13.38], [-3.99, 3.4, 13.39], [-1.69, 4.15, 14.6], [-0.74, 1.51, 14.67], [-3.3, 2.26, 15.87], [-4.04, 4.95, 15.89], [-2.43, 3.95, 16.42], [-4.86, 1.29, 16.42], [-0.82, 2.94, 16.95], [-1.56, 0.32, 16.97], [-4.12, 1.07, 18.17], [-3.17, 3.74, 18.24], [-0.87, 4.49, 19.44], [-1.61, 1.87, 19.46], [-4.86, 0.86, 19.99], [-2.43, 3.52, 19.99], [-3.25, 5.16, 20.53], [-3.99, 2.54, 20.54], [-1.69, 3.29, 21.75], [-0.74, 0.65, 21.81], [-3.3, 1.4, 23.02], [-4.04, 4.09, 23.03], [-2.4, 3.08, 23.55], [-4.84, 0.39, 23.64], [-0.92, 1.98, 24.29], [-1.44, 4.65, 24.37], [-3.94, 0.14, 25.47], [-3.31, 2.8, 25.47], [-1.08, 2.04, 27.61], [0.08, 4.2, 28.87], [-5.21, 3.26, 25.92], [-2.49, 1.12, 26.43], [-3.72, 1.75, 29.17], [-1.99, 4.71, 27.5], [-1.54, 0.44, 29.97], [-10.4, 2.33, 7.42], [-13.02, 3.16, 8.61], [-13.7, 0.51, 8.6], [-12.23, 4.76, 9.36], [-14.57, 2.14, 9.14], [-10.55, 3.79, 9.66], [-11.25, 1.12, 9.65], [-13.86, 1.93, 10.96], [-12.95, 4.59, 11.12], [-10.62, 0.05, 12.26], [-11.34, 2.74, 12.28], [-14.57, 1.72, 12.8], [-12.16, 4.38, 12.86], [-12.97, 0.71, 13.38], [-13.7, 3.4, 13.39], [-11.41, 4.15, 14.6], [-10.45, 1.51, 14.67], [-13.02, 2.26, 15.87], [-13.76, 4.95, 15.89], [-12.15, 3.95, 16.42], [-14.58, 1.29, 16.42], [-10.54, 2.94, 16.95], [-11.27, 0.32, 16.97], [-13.84, 1.07, 18.17], [-12.88, 3.74, 18.24], [-10.59, 4.49, 19.44], [-11.33, 1.87, 19.46], [-14.58, 0.86, 19.99], [-12.15, 3.52, 19.99], [-12.97, 5.16, 20.53], [-13.7, 2.54, 20.54], [-11.41, 3.29, 21.75], [-10.45, 0.65, 21.81], [-13.02, 1.4, 23.02], [-13.76, 4.09, 23.03], [-12.23, 3.05, 23.45], [-14.54, 0.4, 23.68], [-10.67, 2.13, 24.31], [-11.7, 4.17, 24.97], [-12.34, 3.99, 27.64], [-13.5, 2.36, 25.83], [-11.19, 1.0, 26.86], [-9.8, 3.87, 27.48], [-13.95, 2.86, 27.58], [-12.85, 0.5, 25.51], [-13.2, 1.3, 28.7], [-12.14, 4.65, 30.06], [-10.6, 1.64, 29.27], [-2.09, 2.53, 40.76], [-13.02, 4.03, 40.76], [-3.13, 5.18, 41.05], [-14.06, 1.38, 41.06], [-12.0, 1.26, 39.03], [-1.07, 5.29, 39.02], [-10.99, 3.8, 38.98], [-14.64, 2.75, 38.98], [-2.07, 2.64, 37.06], [-13.0, 3.91, 37.06], [-3.06, 5.42, 37.07], [-13.99, 1.13, 37.07], [-12.0, 1.27, 35.15], [-1.07, 5.26, 35.18], [-10.99, 3.84, 35.16], [-14.59, 2.78, 35.17], [-2.06, 2.52, 33.42], [-12.96, 3.9, 33.21], [-3.09, 5.27, 33.09], [-14.15, 1.08, 33.14], [-10.92, -0.11, 28.47], [0.49, 5.62, 30.26], [-11.88, 1.51, 32.06], [-14.81, 2.85, 31.32], [-9.38, 2.53, 40.76], [-5.73, 4.03, 40.76], [-10.41, 5.18, 41.05], [-6.77, 1.38, 41.06], [-4.71, 1.26, 39.03], [-8.35, 5.29, 39.02], [-3.7, 3.8, 38.98], [-7.35, 2.75, 38.98], [-9.36, 2.64, 37.06], [-5.71, 3.91, 37.06], [-10.34, 5.42, 37.07], [-6.7, 1.13, 37.07], [-4.72, 1.24, 35.09], [-8.36, 5.28, 35.12], [-3.73, 3.8, 35.12], [-7.35, 2.75, 35.06], [-9.44, 2.51, 33.27], [-5.66, 3.82, 33.13], [-10.28, -0.17, 33.05], [-6.65, 1.07, 33.01], [-3.36, 5.19, 28.9], [-7.24, 5.31, 29.94], [-3.05, 3.46, 31.17], [-7.57, 2.7, 31.3]], "largest_force_eV_per_A": 0.056}, "notes_on_the_results": {"warnings": ["MgPdF₆'s bare levels, and so the dipole, are those of its partly filled plane, and may be far from a real surface's. So may the line-up, where the crystals hardly bond.", "The joined cell has rearranged, moving an atom of F in MgPdF₆ by 3.7 Å and an atom of Zr in ZrGe by 3.3 Å, and another search could end elsewhere.", "The crystals have begun to react or mix, and the values include that. These atoms have lost at least half of their shortest bonds to their own crystal, and are bonded to the other: 11 F of MgPdF₆ (from Pd to Zr), 1 Pd of MgPdF₆ (from F to Ge), 3 F of MgPdF₆ (from Mg to Zr), 1 Pd of MgPdF₆ (from F to Zr) and 2 Zr of ZrGe (from Ge to F)."]}, "run_times": ["structure search with the learned potential PET-MAD and D3 (192 atoms): 1,283 s on 16 vCPUs (AMD EPYC).", "r²SCAN+rVV10 potentials and edges of a bulk crystal in our DFT code (8 atoms): 14 s on 16 vCPUs (Intel Xeon).", "HSE06 band edges of a bulk crystal in our DFT code (8 atoms): 21 s on 16 vCPUs (Intel Xeon).", "r²SCAN+rVV10 relaxation of a slab in our DFT code, 5 runs (48 to 192 atoms): 69 to 3,848 s each on 16 vCPUs (Intel Xeon).", "r²SCAN+rVV10 single point of a slab in our DFT code, 3 runs (48 to 192 atoms): 62 to 1,023 s each on 16 vCPUs (Intel Xeon)."]}